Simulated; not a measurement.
{"series": "Pairs of N on a site of O with a defect on a site of O in monoclinic HfO2, at the charge +2", "what_changes": "the partner", "about": "These values are gathered from the members' own records, and the series may have further members that aren't given here. A pair of members is compared in the methods that have both. The methods disagree on it if two put it in opposite orders, each by more than any stated margin, and it's otherwise too close to tell if one is within that margin. Signs are counted likewise. A percentage is null where the mean size is within the margin. Agreement between methods doesn't show that they're right.", "quantities": [{"quantity": "the relaxation volume with the Fermi level tied to the conduction band's edge, in Å³", "methods_and_checks": ["Plane-wave PAW DFT, from supercells' stresses, with each method on its own lattice. Against measurements, and as a share of their mean size, HSE06 missed the volumes of 12 dopants in Si, Ge, GaAs and diamond by 20% on average, the pressure shifts of 16 levels in Si, Ge, GaAs and InP by 19%, and the traceless dipoles of 6 defects in Si and diamond by 26%, with every clear sign right. Most of those levels' shifts are largely the band's own. No other host was checked, and so no oxide or nitride."], "members": [{"member": "C on a site of O", "HSE06": 2.6, "DD-r²SCAN": 3.7, "r²SCAN": 3.4}, {"member": "N on a site of O", "HSE06": 4.3, "DD-r²SCAN": 6.2, "r²SCAN": 5.7}], "agreement": {"margin": 0.7, "all methods": {"on_each_member's_sign": {"agree": 2, "disagree": 0}, "on_each_pair's_order": {"agree": 1, "disagree": 0}}, "DD-r²SCAN against HSE06": {"on_each_member's_sign": {"agree": 2, "disagree": 0}, "on_each_pair's_order": {"agree": 1, "disagree": 0}, "mean_difference": 1.5, "mean_absolute_difference_as_percent_of_the_mean_size": 43.5, "mean_absolute_difference_in_changes_between_members_as_percent_of_their_mean_size": 47.1}, "r²SCAN against HSE06": {"on_each_member's_sign": {"agree": 2, "disagree": 0}, "on_each_pair's_order": {"agree": 1, "disagree": 0}, "mean_difference": 1.1, "mean_absolute_difference_as_percent_of_the_mean_size": 31.9, "mean_absolute_difference_in_changes_between_members_as_percent_of_their_mean_size": 35.3}}}]}